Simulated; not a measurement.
{"material": "P2₁/c La₂SiO₅(100) on Aea2 Si₂CN₄(100)", "family": "junctions of semiconductors and insulators", "design": {"substrate": "Si2CN4", "film": "La2SiO5", "fit": 1}, "method": "One abrupt interface between two stoichiometric slabs in vacuum, at 0 K, with the film strained to the substrate. Indices are on the axes of each space group's standard setting. Each crystal was relaxed beforehand in r²SCAN+rVV10 in VASP. The learned potential PET-MAD ranked its faces and endings, and with D3 chose the arrangement, and but for magnetic metals and some other magnets set the film's thinning and inner displacements and each slab's far face, which DFT holds as they are. r²SCAN+rVV10 in our DFT code (PAW, 480 eV, dipole correction) relaxed up to 6 Å on each side of the interface, and the same atoms of each slab alone, for up to three pairs of endings. The values are those of the pair with the highest work of separation less the cost of its two cuts, which is the potential's less what the bare slabs gain in DFT. Band edges are those of the unstrained bulk crystals in HSE06, plus any spin–orbit shift from r²SCAN in VASP, lined up by the atoms' potentials in each slab's middle, and followed to the interface along any field there.", "check_against_measurements": {"summary": "The valence offsets were compared with published measurements on 103 pairs, whatever face was measured, and the conduction offsets on 40, many of them derived from measured gaps. They were 0.91 and 0.93 eV off (root mean square). Half of the valence offsets were within 0.38 eV, but 19 missed by over 1 eV, and the worst by 3.9 eV. Sorted afterwards, those with a face that is said to be made neutral by a partly filled plane, or with a warning of a field, did no better than predicting no change, and those with a gap of over 6 eV were about 1.2 eV off. The work and the dipole are unchecked. About a fifth of the library was added after this comparison: most of its magnets, ordered alloys and semimetals, every crystal of over 24 atoms, and those with Pr, Nd or a noble gas.", "properties": {"valence offset": {"bar": "missed, with a mean error in a change of 0.92 eV, against a bar of 0.35 and 1.76 for predicting no change", "least_change_taken_as_resolved": "0.95 eV"}, "conduction offset": {"bar": "missed, with a mean error in a change of 0.70 eV, against a bar of 0.35 and 1.42 for predicting no change", "least_change_taken_as_resolved": "0.95 eV"}}}, "known_limit": "Our DFT code often warns that a k-mesh, which is shifted off Γ, lacks the crystal's symmetry. For 107 bulk crystals with that warning, the HSE06 gaps were within 0.1 eV of VASP's. Its effect on the slabs is untested.", "warnings": ["Only those faces of La₂SiO₅ that have small cells were tried, so it may have one of lower energy.", "Nothing tests how far the two crystals would react in time, or whether this interface could be grown. Other faces, endings or oxygen contents can give very different values."], "caution": "Some of these results are doubtful; see the notes after them.", "substrate": {"formula": "Si2CN4", "space_group": "Aea2", "lattice_lengths_A": [5.447, 13.937, 4.835], "face": "(100)", "cells_in_the_ending": 1, "outer_planes_before_relaxing": "SiN, CN₂ at 0.7 Å, SiN at 1.3 Å, SiN at 2.8 Å", "on_the_relaxed_bare_face": "each element's outermost atom lies at a depth of 0.0 Å for N, 0.4 Å for C and 0.5 Å for Si", "hse06_gap_eV": 5.77, "r2scan_rvv10_gap_without_spin_orbit_coupling_eV": 4.9, "spin_orbit_coupling_included": false, "bare_ionisation_energy_eV": 7.69, "bare_electron_affinity_eV": 1.92}, "film": {"formula": "La2SiO5", "space_group": "P2_1/c", "lattice_lengths_A": [9.279, 7.502, 7.012], "face": "(100)", "cells_in_the_ending": 1, "outer_planes_before_relaxing": "La₂O₂, O₂ at 0.4 Å, Si₂O₂ at 1.0 Å, O₄ at 2.6 Å", "on_the_relaxed_bare_face": "each element's outermost atom lies at a depth of 0.0 Å for O, 0.1 Å for La and 0.7 Å for Si", "note": "The lattice lengths are the unstrained crystal's, and the bare levels the strained film's.", "hse06_gap_eV": 6.24, "r2scan_rvv10_gap_without_spin_orbit_coupling_eV": 5.07, "spin_orbit_coupling_included": true, "bare_ionisation_energy_eV": 6.13, "bare_electron_affinity_eV": -0.11}, "fit": "2 cells of La₂SiO₅(100) on 3 of Si₂CN₄(100), with [011] along [01-3], in 101.1 Å² and 339 atoms; the film is strained by −0.6% and −3.3% in the plane and +2.3% along its normal", "values": {"valence_offset_eV": 0.06, "conduction_offset_eV": 0.54, "work_of_separation_J_per_m2": 1.11, "shortest_distance_across_A": 1.66, "interface_dipole_eV": -1.49, "alignment": "between types I and II, as the two valence edges are nearly level"}, "standard_errors": {}, "definitions": {"valence_offset_eV": "The film's valence edge less the substrate's.", "conduction_offset_eV": "The film's conduction edge less the substrate's.", "work_of_separation_J_per_m2": "The energy to part the interface into two relaxed slabs, with the film still strained.", "shortest_distance_across_A": "The shortest distance between an atom of the substrate and one of the film.", "interface_dipole_eV": "How far joining raises the film's levels against the substrate's, from where a common vacuum level puts them."}, "search": ["the learned potential PET-MAD, with D3's dispersion, relaxed 32 placings, and has a work of separation of 1.21 J/m² for this one", "Si₂CN₄ ends, before relaxing and in one cell of its face, in SiN, CN₂ at 0.7 Å, SiN at 1.3 Å, SiN at 2.8 Å", "La₂SiO₅ ends, before relaxing and in one cell of its face, in La₂O₂, O₂ at 0.4 Å, Si₂O₂ at 1.0 Å, O₄ at 2.6 Å"], "other_endings": [], "bonding": "shortest distance across 1.66 Å (O–Si, the film's atom first); contacts within 1.17 times their covalent radii and 0.7 Å of both atoms' shortest: O–Si 2.0 per nm² at 1.66–1.67 Å, La–N 4.9 per nm² at 2.45–3.18 Å, La–C 1.0 per nm² at 3.23 Å, La–Si 1.0 per nm² at 3.38 Å", "structure": {"cell_A": [[7.253, 6.968, 0.0], [-7.253, 6.968, 0.0], [0.0, 0.0, 57.6]], "symbols": "N Si N C N Si N N Si N C N Si N N Si N C N Si N N Si N C N Si N N Si N C N Si N N Si N C N Si N N Si N C N Si N N Si N C N Si N N Si N C N Si N N Si N C N Si N N Si N C N Si N N Si N C N Si N N Si N C N Si N N Si N C N Si N N Si N C N Si N N Si N C N Si N N Si N C N Si N N Si N C N Si N N Si N C N Si N N Si N C N Si N N Si N C N Si N O O La La O O Si Si O O O O O O La La La La O O O O O O Si Si O O La La O O O O La La O O Si Si O O O O O O La La La La O O O O O O Si Si O O La La O O O O La La O O Si Si O O O O O O La La La La O O O O O O Si Si O O La La O O O O La La O O Si Si O O O O O O La La La La O O O O O O Si Si O O La La O O O O La La O O Si Si O O O O O O La La La La O O O O O O Si Si O O La La O O O O La La O O Si Si O O O O O O La La La La O O O O O O Si Si O O La La O O", "substrate_atoms": 147, "positions_from_the_learned_potential_A": [[1.68, 9.65, 6.63], [0.19, 9.3, 7.12], [-0.53, 7.8, 7.05], [-0.29, 6.6, 7.08], [-4.99, 5.42, 7.11], [2.4, 10.76, 7.64], [-0.75, 10.46, 7.92], [1.68, 10.71, 9.26], [0.0, 11.07, 9.38], [-0.27, 12.73, 9.56], [2.2, 6.93, 9.86], [2.19, 8.1, 10.15], [2.42, 9.76, 10.49], [-0.75, 10.16, 10.65], [1.68, 10.14, 12.0], [0.01, 9.78, 12.15], [-0.27, 8.16, 12.54], [-0.24, 6.97, 12.68], [-5.11, 5.77, 12.82], [2.42, 11.12, 13.2], [-0.74, 10.77, 13.36], [1.68, 10.77, 14.72], [0.01, 11.12, 14.87], [-0.27, 12.74, 15.26], [2.18, 6.97, 15.4], [2.14, 8.16, 15.54], [2.42, 9.78, 15.93], [-0.74, 10.14, 16.08], [1.68, 10.14, 17.44], [0.01, 9.78, 17.6], [-0.27, 8.16, 17.98], [-0.24, 6.97, 18.12], [-5.11, 5.77, 18.26], [2.42, 11.12, 18.65], [-0.74, 10.77, 18.8], [1.7, 10.76, 20.18], [0.02, 11.07, 20.32], [-0.24, 12.7, 20.75], [2.18, 7.04, 20.85], [2.12, 8.19, 21.15], [2.44, 9.83, 21.44], [-0.69, 10.08, 21.52], [1.73, 10.24, 22.98], [0.02, 9.91, 23.09], [0.0, 8.16, 23.48], [0.11, 6.96, 23.36], [-5.1, 5.81, 24.04], [2.7, 11.12, 24.15], [-0.83, 10.82, 24.19], [-3.15, 9.65, 6.63], [-4.64, 9.3, 7.12], [-5.37, 7.8, 7.05], [-5.12, 6.6, 7.08], [4.68, 5.42, 7.11], [-2.44, 10.76, 7.64], [1.66, 3.5, 7.92], [-3.16, 10.71, 9.26], [2.42, 4.1, 9.38], [2.15, 5.76, 9.56], [-2.63, 6.93, 9.86], [-2.65, 8.1, 10.15], [-2.41, 9.76, 10.49], [1.67, 3.19, 10.65], [-3.15, 10.14, 12.0], [2.42, 2.82, 12.15], [-5.11, 8.16, 12.54], [-5.08, 6.97, 12.68], [4.56, 5.77, 12.82], [-2.41, 11.12, 13.2], [1.68, 3.8, 13.36], [-3.15, 10.77, 14.72], [2.42, 4.15, 14.87], [2.14, 5.77, 15.26], [-2.66, 6.97, 15.4], [-2.69, 8.16, 15.54], [-2.41, 9.78, 15.93], [1.68, 3.17, 16.08], [-3.15, 10.14, 17.44], [2.42, 2.82, 17.6], [-5.11, 8.16, 17.98], [-5.08, 6.97, 18.12], [4.56, 5.77, 18.26], [-2.41, 11.12, 18.65], [1.68, 3.8, 18.8], [-3.16, 10.77, 20.19], [2.44, 4.25, 20.3], [2.15, 5.87, 20.57], [-2.62, 6.97, 20.82], [-2.64, 8.16, 20.91], [-2.38, 9.77, 21.37], [1.57, 3.43, 21.67], [-3.15, 10.07, 22.9], [2.5, 2.64, 23.06], [-4.98, 7.93, 22.91], [-4.99, 6.85, 23.45], [4.48, 5.8, 23.35], [-2.46, 11.22, 24.01], [1.61, 3.35, 24.31], [-0.73, 2.68, 6.63], [-2.22, 2.33, 7.12], [4.3, 7.8, 7.05], [4.55, 6.6, 7.08], [-0.15, 5.42, 7.11], [-0.02, 3.79, 7.64], [-3.17, 3.5, 7.92], [-0.74, 3.74, 9.26], [-2.42, 4.1, 9.38], [-2.69, 5.76, 9.56], [7.04, 6.93, 9.86], [-0.23, 1.13, 10.15], [0.0, 2.79, 10.49], [-3.16, 3.19, 10.65], [-0.74, 3.17, 12.0], [-2.41, 2.82, 12.15], [4.56, 8.16, 12.54], [4.59, 6.97, 12.68], [-0.27, 5.77, 12.82], [0.01, 4.15, 13.2], [-3.15, 3.8, 13.36], [-0.74, 3.8, 14.72], [-2.41, 4.15, 14.87], [-2.69, 5.77, 15.26], [7.01, 6.97, 15.4], [-0.27, 1.2, 15.54], [0.01, 2.82, 15.93], [-3.15, 3.17, 16.08], [-0.74, 3.17, 17.44], [-2.41, 2.82, 17.6], [4.56, 8.16, 17.98], [4.59, 6.97, 18.12], [-0.27, 5.77, 18.26], [0.01, 4.15, 18.65], [-3.15, 3.8, 18.8], [-0.76, 3.8, 20.13], [-2.43, 4.15, 20.31], [-2.67, 5.77, 20.74], [7.14, 6.92, 20.73], [-0.01, 1.15, 20.69], [-0.03, 2.72, 21.22], [-3.13, 3.15, 21.51], [-0.69, 3.12, 22.74], [-2.36, 2.9, 23.06], [4.63, 8.21, 23.41], [4.59, 7.01, 23.4], [0.23, 5.74, 23.37], [0.62, 4.11, 23.19], [-2.91, 3.98, 24.2], [0.78, 0.89, 50.97], [0.41, 11.33, 50.95], [-4.15, 7.97, 50.92], [-1.93, 4.48, 50.92], [-4.36, 5.66, 50.94], [-1.71, 9.13, 50.97], [-0.67, 1.09, 50.32], [1.85, 11.54, 50.3], [2.86, 3.25, 50.23], [-1.66, 6.73, 50.24], [-0.4, 1.37, 48.68], [1.58, 11.8, 48.66], [-4.01, 7.91, 48.64], [-2.07, 4.41, 48.64], [3.3, 3.25, 47.76], [-2.12, 6.74, 47.78], [-5.81, 7.01, 47.43], [-0.27, 3.52, 47.41], [1.52, 2.28, 46.53], [-0.35, 12.74, 46.55], [-2.22, 8.95, 46.47], [-3.83, 5.51, 46.49], [-5.37, 6.88, 44.96], [-0.78, 3.45, 44.94], [-1.82, 9.15, 44.9], [-4.23, 5.69, 44.92], [2.19, 11.38, 44.35], [-0.88, 0.99, 44.31], [1.37, 2.1, 44.09], [-0.16, 12.58, 44.1], [-3.08, 9.31, 43.92], [-3.0, 5.98, 43.94], [0.66, 3.86, 42.27], [-6.69, 7.19, 42.24], [-3.8, 4.09, 42.09], [-2.27, 7.56, 42.08], [-4.62, 8.75, 41.84], [-1.54, 5.21, 41.88], [-0.6, 4.01, 41.29], [-5.45, 7.47, 41.27], [-4.31, 6.29, 41.23], [-1.64, 9.71, 41.25], [-0.23, 11.2, 39.7], [-5.83, 7.65, 39.68], [3.32, 3.92, 39.64], [-2.12, 7.41, 39.62], [-3.94, 6.16, 38.75], [-2.1, 9.65, 38.78], [1.51, 2.98, 38.44], [-0.32, 13.43, 38.41], [1.51, 12.19, 37.54], [-0.31, 1.74, 37.56], [-2.2, 4.91, 37.49], [-3.84, 8.46, 37.51], [1.89, 2.86, 35.96], [6.47, 6.4, 35.94], [-1.82, 5.13, 35.9], [-4.23, 8.64, 35.92], [-5.06, 7.36, 35.35], [-0.88, 3.93, 35.31], [1.37, 12.02, 35.09], [-0.16, 1.58, 35.1], [-3.08, 5.29, 34.92], [-3.0, 8.92, 34.94], [-6.59, 6.8, 33.27], [0.57, 3.17, 33.24], [-3.8, 7.04, 33.09], [-2.27, 10.5, 33.08], [-4.62, 4.73, 32.84], [-1.54, 8.15, 32.88], [6.65, 6.96, 32.29], [1.81, 3.45, 32.27], [-4.31, 9.23, 32.23], [-1.64, 5.69, 32.25], [-0.21, 0.22, 30.74], [1.44, 3.65, 30.68], [-3.92, 6.89, 30.64], [-2.17, 10.33, 30.59], [-3.93, 9.09, 29.67], [-2.08, 5.7, 29.72], [-5.79, 5.88, 29.55], [-0.32, 2.47, 29.37], [-5.8, 8.06, 28.64], [-0.4, 11.71, 28.71], [-2.11, 7.89, 28.51], [2.23, 10.63, 28.26], [-5.44, 5.88, 27.05], [-0.84, 2.41, 26.9], [-1.81, 8.11, 26.87], [-4.51, 4.54, 27.03], [2.3, 3.27, 27.35], [6.21, 6.94, 26.27], [-5.56, 8.26, 26.3], [-0.41, 11.74, 26.38], [-3.24, 8.22, 26.16], [-2.96, 4.9, 27.24], [0.78, 7.86, 50.97], [0.41, 4.37, 50.95], [3.11, 7.97, 50.92], [-1.93, 11.44, 50.92], [2.89, 5.66, 50.94], [-1.71, 2.16, 50.97], [-0.67, 8.06, 50.32], [1.85, 4.57, 50.3], [2.86, 10.22, 50.23], [5.59, 6.73, 50.24], [-0.4, 8.33, 48.68], [1.58, 4.83, 48.66], [3.25, 7.91, 48.64], [-2.07, 11.38, 48.64], [3.3, 10.22, 47.76], [5.13, 6.74, 47.78], [1.44, 7.01, 47.43], [-0.27, 10.49, 47.41], [1.52, 9.25, 46.53], [-0.35, 5.77, 46.55], [5.03, 8.95, 46.47], [3.42, 5.51, 46.49], [1.89, 6.88, 44.96], [-0.78, 10.42, 44.94], [-1.82, 2.19, 44.9], [3.02, 5.69, 44.92], [2.19, 4.41, 44.35], [-0.88, 7.96, 44.31], [1.37, 9.07, 44.09], [-0.16, 5.61, 44.1], [4.17, 9.31, 43.92], [4.26, 5.98, 43.94], [0.66, 10.82, 42.27], [0.57, 7.19, 42.24], [3.46, 4.09, 42.09], [4.98, 7.56, 42.08], [2.63, 8.75, 41.84], [-1.54, 12.18, 41.88], [-0.6, 10.98, 41.29], [1.81, 7.47, 41.27], [2.94, 6.29, 41.23], [-1.64, 2.74, 41.25], [-0.23, 4.23, 39.7], [1.42, 7.65, 39.68], [-3.93, 3.92, 39.64], [5.13, 7.41, 39.62], [3.31, 6.16, 38.75], [-2.1, 2.68, 38.78], [1.51, 9.94, 38.44], [-0.32, 6.46, 38.41], [1.51, 5.22, 37.54], [-0.31, 8.7, 37.56], [5.06, 4.91, 37.49], [3.41, 8.46, 37.51], [1.89, 9.82, 35.96], [-0.78, 6.4, 35.94], [-1.82, 12.1, 35.9], [3.02, 8.64, 35.92], [2.19, 7.36, 35.35], [-0.88, 10.9, 35.31], [1.37, 5.05, 35.09], [-0.16, 8.55, 35.1], [4.17, 5.29, 34.92], [4.26, 8.92, 34.94], [0.66, 6.8, 33.27], [0.57, 10.13, 33.24], [3.46, 7.04, 33.09], [-2.27, 3.54, 33.08], [2.63, 4.73, 32.84], [5.71, 8.15, 32.88], [-0.6, 6.96, 32.29], [1.81, 10.42, 32.27], [2.94, 9.23, 32.23], [5.61, 5.69, 32.25], [-0.2, 7.13, 30.71], [1.37, 10.61, 30.73], [3.21, 6.85, 30.69], [-2.21, 3.44, 30.53], [3.29, 9.03, 29.71], [5.11, 5.7, 29.83], [1.57, 5.79, 29.27], [-0.28, 9.4, 29.4], [1.45, 7.94, 28.48], [-0.35, 4.74, 28.51], [5.21, 7.91, 28.62], [3.75, 5.19, 28.03], [1.8, 5.67, 26.39], [-0.76, 9.39, 26.96], [5.34, 8.11, 26.96], [2.99, 4.6, 26.71], [2.11, 10.72, 25.67], [-0.82, 6.94, 26.31], [1.57, 8.04, 26.22], [-0.91, 4.66, 26.14], [3.82, 8.36, 26.49], [4.16, 4.33, 25.55]], "relaxed_positions_A": [[1.68, 9.65, 6.63], [0.19, 9.3, 7.12], [-0.53, 7.8, 7.05], [-0.29, 6.6, 7.08], [-4.99, 5.42, 7.11], [2.4, 10.76, 7.64], [-0.75, 10.46, 7.92], [1.68, 10.71, 9.26], [0.0, 11.07, 9.38], [-0.27, 12.73, 9.56], [2.2, 6.93, 9.86], [2.19, 8.1, 10.15], [2.42, 9.76, 10.49], [-0.75, 10.16, 10.65], [1.68, 10.14, 12.0], [0.01, 9.78, 12.15], [-0.27, 8.16, 12.54], [-0.24, 6.97, 12.68], [-5.11, 5.77, 12.82], [2.42, 11.12, 13.2], [-0.74, 10.77, 13.36], [1.68, 10.77, 14.72], [0.01, 11.12, 14.87], [-0.27, 12.74, 15.26], [2.18, 6.97, 15.4], [2.14, 8.16, 15.54], [2.42, 9.78, 15.93], [-0.74, 10.14, 16.08], [1.68, 10.14, 17.44], [0.01, 9.78, 17.6], [-0.27, 8.16, 17.98], [-0.24, 6.97, 18.12], [-5.11, 5.77, 18.26], [2.42, 11.12, 18.65], [-0.74, 10.77, 18.8], [1.69, 10.77, 20.18], [0.02, 11.08, 20.33], [-0.26, 12.71, 20.73], [2.17, 7.05, 20.84], [2.1, 8.21, 21.13], [2.44, 9.84, 21.45], [-0.69, 10.09, 21.53], [1.73, 10.25, 22.98], [0.02, 9.91, 23.12], [0.01, 8.17, 23.51], [0.1, 6.97, 23.42], [-5.11, 5.81, 24.06], [2.7, 11.13, 24.17], [-0.83, 10.82, 24.2], [-3.15, 9.65, 6.63], [-4.64, 9.3, 7.12], [-5.37, 7.8, 7.05], [-5.12, 6.6, 7.08], [4.68, 5.42, 7.11], [-2.44, 10.76, 7.64], [1.66, 3.5, 7.92], [-3.16, 10.71, 9.26], [2.42, 4.1, 9.38], [2.15, 5.76, 9.56], [-2.63, 6.93, 9.86], [-2.65, 8.1, 10.15], [-2.41, 9.76, 10.49], [1.67, 3.19, 10.65], [-3.15, 10.14, 12.0], [2.42, 2.82, 12.15], [-5.11, 8.16, 12.54], [-5.08, 6.97, 12.68], [4.56, 5.77, 12.82], [-2.41, 11.12, 13.2], [1.68, 3.8, 13.36], [-3.15, 10.77, 14.72], [2.42, 4.15, 14.87], [2.14, 5.77, 15.26], [-2.66, 6.97, 15.4], [-2.69, 8.16, 15.54], [-2.41, 9.78, 15.93], [1.68, 3.17, 16.08], [-3.15, 10.14, 17.44], [2.42, 2.82, 17.6], [-5.11, 8.16, 17.98], [-5.08, 6.97, 18.12], [4.56, 5.77, 18.26], [-2.41, 11.12, 18.65], [1.68, 3.8, 18.8], [-3.16, 10.78, 20.19], [2.43, 4.25, 20.31], [2.15, 5.88, 20.55], [-2.64, 6.98, 20.81], [-2.64, 8.18, 20.91], [-2.38, 9.78, 21.39], [1.58, 3.44, 21.66], [-3.15, 10.07, 22.91], [2.49, 2.64, 23.1], [-5.0, 7.94, 22.93], [-5.01, 6.85, 23.47], [4.49, 5.79, 23.35], [-2.46, 11.22, 24.04], [1.6, 3.36, 24.33], [-0.73, 2.68, 6.63], [-2.22, 2.33, 7.12], [4.3, 7.8, 7.05], [4.55, 6.6, 7.08], [-0.15, 5.42, 7.11], [-0.02, 3.79, 7.64], [-3.17, 3.5, 7.92], [-0.74, 3.74, 9.26], [-2.42, 4.1, 9.38], [-2.69, 5.76, 9.56], [7.04, 6.93, 9.86], [-0.23, 1.13, 10.15], [0.0, 2.79, 10.49], [-3.16, 3.19, 10.65], [-0.74, 3.17, 12.0], [-2.41, 2.82, 12.15], [4.56, 8.16, 12.54], [4.59, 6.97, 12.68], [-0.27, 5.77, 12.82], [0.01, 4.15, 13.2], [-3.15, 3.8, 13.36], [-0.74, 3.8, 14.72], [-2.41, 4.15, 14.87], [-2.69, 5.77, 15.26], [7.01, 6.97, 15.4], [-0.27, 1.2, 15.54], [0.01, 2.82, 15.93], [-3.15, 3.17, 16.08], [-0.74, 3.17, 17.44], [-2.41, 2.82, 17.6], [4.56, 8.16, 17.98], [4.59, 6.97, 18.12], [-0.27, 5.77, 18.26], [0.01, 4.15, 18.65], [-3.15, 3.8, 18.8], [-0.76, 3.8, 20.12], [-2.43, 4.15, 20.32], [-2.69, 5.78, 20.71], [7.14, 6.93, 20.72], [0.01, 1.17, 20.67], [-0.02, 2.74, 21.23], [-3.13, 3.15, 21.5], [-0.69, 3.13, 22.74], [-2.36, 2.9, 23.07], [4.65, 8.2, 23.38], [4.6, 7.0, 23.39], [0.19, 5.75, 23.42], [0.61, 4.13, 23.22], [-2.91, 3.97, 24.2], [0.78, 0.89, 51.02], [0.41, 11.34, 51.0], [-4.14, 7.97, 50.97], [-1.92, 4.48, 50.97], [-4.36, 5.66, 50.99], [-1.71, 9.13, 51.02], [-0.67, 1.09, 50.37], [1.85, 11.54, 50.35], [2.86, 3.25, 50.28], [-1.66, 6.74, 50.29], [-0.4, 1.37, 48.73], [1.59, 11.8, 48.71], [-4.0, 7.92, 48.69], [-2.06, 4.41, 48.69], [3.31, 3.25, 47.81], [-2.12, 6.74, 47.84], [-5.81, 7.01, 47.48], [-0.27, 3.52, 47.46], [1.52, 2.28, 46.58], [-0.34, 12.74, 46.6], [-2.22, 8.96, 46.52], [-3.83, 5.51, 46.54], [-5.36, 6.88, 45.01], [-0.78, 3.45, 44.99], [-1.82, 9.16, 44.95], [-4.23, 5.69, 44.97], [2.19, 11.38, 44.4], [-0.88, 0.99, 44.36], [1.38, 2.11, 44.14], [-0.16, 12.58, 44.15], [-3.08, 9.31, 43.97], [-2.99, 5.98, 43.99], [0.66, 3.86, 42.32], [-6.68, 7.19, 42.29], [-3.79, 4.1, 42.14], [-2.27, 7.56, 42.13], [-4.61, 8.75, 41.89], [-1.54, 5.21, 41.93], [-0.6, 4.02, 41.34], [-5.44, 7.48, 41.32], [-4.31, 6.29, 41.28], [-1.64, 9.72, 41.3], [-0.23, 11.2, 39.75], [-5.83, 7.66, 39.73], [3.32, 3.93, 39.7], [-2.12, 7.41, 39.67], [-3.94, 6.17, 38.8], [-2.1, 9.65, 38.83], [1.52, 2.98, 38.49], [-0.32, 13.43, 38.46], [1.51, 12.19, 37.59], [-0.3, 1.74, 37.61], [-2.19, 4.92, 37.54], [-3.84, 8.46, 37.56], [1.89, 2.86, 36.01], [6.48, 6.4, 35.99], [-1.82, 5.13, 35.95], [-4.23, 8.64, 35.97], [-5.06, 7.36, 35.4], [-0.88, 3.93, 35.36], [1.38, 12.02, 35.15], [-0.16, 1.58, 35.15], [-3.08, 5.29, 34.97], [-2.99, 8.92, 34.99], [-6.59, 6.8, 33.32], [0.57, 3.17, 33.29], [-3.79, 7.04, 33.14], [-2.27, 10.51, 33.13], [-4.61, 4.73, 32.89], [-1.54, 8.16, 32.93], [6.65, 6.96, 32.34], [1.81, 3.45, 32.32], [-4.31, 9.23, 32.28], [-1.64, 5.69, 32.3], [-0.21, 0.23, 30.77], [1.44, 3.65, 30.72], [-3.92, 6.9, 30.66], [-2.16, 10.33, 30.61], [-3.94, 9.09, 29.72], [-2.07, 5.71, 29.78], [-5.78, 5.87, 29.59], [-0.32, 2.46, 29.4], [-5.8, 8.05, 28.66], [-0.4, 11.72, 28.75], [-2.12, 7.9, 28.53], [2.18, 10.58, 28.26], [-5.44, 5.86, 27.07], [-0.82, 2.39, 26.91], [-1.83, 8.11, 26.89], [-4.51, 4.51, 27.06], [2.23, 3.28, 27.35], [6.19, 6.92, 26.27], [-5.58, 8.23, 26.34], [-0.41, 11.73, 26.44], [-3.25, 8.25, 26.16], [-2.97, 4.85, 27.28], [0.78, 7.86, 51.02], [0.41, 4.37, 51.0], [3.11, 7.97, 50.97], [-1.92, 11.45, 50.97], [2.89, 5.66, 50.99], [-1.71, 2.17, 51.02], [-0.67, 8.06, 50.37], [1.85, 4.57, 50.35], [2.86, 10.22, 50.28], [5.59, 6.74, 50.29], [-0.4, 8.34, 48.73], [1.59, 4.83, 48.71], [3.25, 7.92, 48.69], [-2.06, 11.38, 48.69], [3.31, 10.22, 47.81], [5.13, 6.74, 47.84], [1.44, 7.01, 47.48], [-0.27, 10.49, 47.46], [1.52, 9.25, 46.58], [-0.34, 5.77, 46.6], [5.03, 8.96, 46.52], [3.42, 5.51, 46.54], [1.89, 6.88, 45.01], [-0.78, 10.42, 44.99], [-1.82, 2.19, 44.95], [3.02, 5.69, 44.97], [2.19, 4.42, 44.4], [-0.88, 7.96, 44.36], [1.38, 9.07, 44.14], [-0.16, 5.61, 44.15], [4.17, 9.31, 43.97], [4.26, 5.98, 43.99], [0.66, 10.83, 42.32], [0.57, 7.19, 42.29], [3.46, 4.1, 42.14], [4.99, 7.56, 42.13], [2.64, 8.75, 41.89], [-1.54, 12.18, 41.93], [-0.6, 10.98, 41.34], [1.81, 7.48, 41.32], [2.94, 6.29, 41.28], [-1.64, 2.75, 41.3], [-0.23, 4.23, 39.75], [1.42, 7.66, 39.73], [-3.93, 3.93, 39.7], [5.14, 7.41, 39.67], [3.32, 6.17, 38.8], [-2.1, 2.69, 38.83], [1.52, 9.95, 38.49], [-0.32, 6.46, 38.46], [1.51, 5.22, 37.59], [-0.3, 8.71, 37.61], [5.06, 4.92, 37.54], [3.41, 8.46, 37.56], [1.89, 9.83, 36.01], [-0.78, 6.4, 35.99], [-1.82, 12.1, 35.95], [3.02, 8.64, 35.97], [2.19, 7.36, 35.4], [-0.88, 10.9, 35.36], [1.38, 5.05, 35.15], [-0.16, 8.55, 35.15], [4.17, 5.29, 34.97], [4.26, 8.92, 34.99], [0.66, 6.8, 33.32], [0.57, 10.14, 33.29], [3.46, 7.04, 33.14], [-2.27, 3.54, 33.13], [2.64, 4.73, 32.89], [5.71, 8.16, 32.93], [-0.6, 6.96, 32.34], [1.81, 10.42, 32.32], [2.94, 9.23, 32.28], [5.61, 5.69, 32.3], [-0.21, 7.14, 30.75], [1.38, 10.6, 30.77], [3.21, 6.86, 30.71], [-2.2, 3.44, 30.54], [3.29, 9.04, 29.77], [5.12, 5.7, 29.88], [1.57, 5.79, 29.33], [-0.29, 9.4, 29.44], [1.44, 7.92, 28.52], [-0.35, 4.74, 28.54], [5.2, 7.9, 28.63], [3.75, 5.14, 28.08], [1.81, 5.69, 26.4], [-0.76, 9.39, 26.98], [5.33, 8.1, 26.97], [2.97, 4.59, 26.74], [2.11, 10.71, 25.67], [-0.84, 6.95, 26.32], [1.55, 8.06, 26.28], [-0.86, 4.66, 26.21], [3.83, 8.37, 26.47], [4.14, 4.34, 25.57]], "largest_force_eV_per_A": 0.033}, "notes_on_the_results": {"warnings": ["The joined cell has rearranged, moving an atom of O in La₂SiO₅ by 1.5 Å, and another search could end elsewhere."]}, "run_times": ["structure search with the learned potential PET-MAD and D3 (339 atoms): 1,651 s on 16 vCPUs (AMD EPYC).", "r²SCAN+rVV10 potentials and edges of a bulk crystal in our DFT code, 2 runs (14 to 32 atoms): 5 to 19 s each on 16 vCPUs (AMD EPYC, Intel Xeon).", "HSE06 band edges of a bulk crystal in our DFT code (14 atoms): 16 s on 16 vCPUs (AMD EPYC).", "HSE06 band edges of a bulk crystal in our DFT code (32 atoms): 12 s on 60 vCPUs (AMD EPYC).", "r²SCAN+rVV10 relaxation of a slab in our DFT code, 3 runs (147 to 339 atoms): 133 to 1,461 s each on 16 vCPUs (Intel Xeon).", "r²SCAN+rVV10 single point of a slab in our DFT code, 3 runs (147 to 339 atoms): 35 to 305 s each on 16 vCPUs (Intel Xeon)."]}